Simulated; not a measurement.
{"material": "P2₁3 RuSi(110) on Pbam PbZrO₃(100)", "family": "junctions of semiconductors and insulators", "design": {"substrate": "PbZrO3", "film": "RuSi", "fit": 1}, "method": "One abrupt interface between two stoichiometric slabs in vacuum, at 0 K, with the film strained to the substrate. Indices are on the axes of each space group's standard setting. Each crystal was relaxed beforehand in r²SCAN+rVV10 in VASP. The learned potential PET-MAD ranked its faces and endings, and with D3 chose the arrangement, and but for magnetic metals and some other magnets set the film's thinning and inner displacements and each slab's far face, which DFT holds as they are. r²SCAN+rVV10 in our DFT code (PAW, 480 eV, dipole correction) relaxed up to 6 Å on each side of the interface, and the same atoms of each slab alone, for up to three pairs of endings. The values are those of the pair with the highest work of separation less the cost of its two cuts, which is the potential's less what the bare slabs gain in DFT. Band edges are those of the unstrained bulk crystals in HSE06, plus any spin–orbit shift from r²SCAN in VASP, lined up by the atoms' potentials in each slab's middle, and followed to the interface along any field there.", "check_against_measurements": {"summary": "The valence offsets were compared with published measurements on 103 pairs, whatever face was measured, and the conduction offsets on 40, many of them derived from measured gaps. They were 0.91 and 0.93 eV off (root mean square). Half of the valence offsets were within 0.38 eV, but 19 missed by over 1 eV, and the worst by 3.9 eV. Sorted afterwards, those with a face that is said to be made neutral by a partly filled plane, or with a warning of a field, did no better than predicting no change, and those with a gap of over 6 eV were about 1.2 eV off. The work and the dipole are unchecked. About a fifth of the library was added after this comparison: most of its magnets, ordered alloys and semimetals, every crystal of over 24 atoms, and those with Pr, Nd or a noble gas.", "properties": {"valence offset": {"bar": "missed, with a mean error in a change of 0.92 eV, against a bar of 0.35 and 1.76 for predicting no change", "least_change_taken_as_resolved": "0.95 eV"}, "conduction offset": {"bar": "missed, with a mean error in a change of 0.70 eV, against a bar of 0.35 and 1.42 for predicting no change", "least_change_taken_as_resolved": "0.95 eV"}}}, "warnings": ["Only those faces of PbZrO₃ that have small cells were tried, so it may have one of lower energy.", "Nothing tests how far the two crystals would react in time, or whether this interface could be grown. Other faces, endings or oxygen contents can give very different values."], "caution": "Some of these results are doubtful; see the notes after them.", "substrate": {"formula": "PbZrO3", "space_group": "Pbam", "lattice_lengths_A": [5.88, 11.804, 8.193], "face": "(100)", "cells_in_the_ending": 1, "outer_planes_before_relaxing": "PbO₂, PbZr₂ at 0.4 Å, O₆ at 1.7 Å, O₂ at 1.9 Å (the cut goes through a plane of Pb₂Zr₄O₂, and leaves it partly filled, with PbZr₂O₂)", "on_the_relaxed_bare_face": "each element's outermost atom lies at a depth of 0.0 Å for O, 0.6 Å for Zr and 0.8 Å for Pb", "hse06_gap_eV": 3.53, "r2scan_rvv10_gap_without_spin_orbit_coupling_eV": 3.12, "spin_orbit_coupling_included": true, "bare_ionisation_energy_eV": 5.5, "bare_electron_affinity_eV": 1.97}, "film": {"formula": "RuSi", "space_group": "P2_13", "lattice_lengths_A": [4.701, 4.701, 4.701], "face": "(110)", "cells_in_the_ending": 1, "outer_planes_before_relaxing": "Si, RuSi at 0.6 Å, Ru₂ at 1.4 Å, RuSi at 2.2 Å", "on_the_relaxed_bare_face": "each element's outermost atom lies at a depth of 0.0 Å for Si and 0.5 Å for Ru", "note": "The lattice lengths are the unstrained crystal's, and the bare levels the strained film's.", "hse06_gap_eV": 0.7, "r2scan_rvv10_gap_without_spin_orbit_coupling_eV": 0.3, "spin_orbit_coupling_included": true, "bare_ionisation_energy_eV": 5.45, "bare_electron_affinity_eV": 4.75}, "fit": "3 cells of RuSi(110) on 1 of PbZrO₃(100), with [1-11] along [001], in 96.7 Å² and 308 atoms; the film is strained by +2.5% and +0.6% in the plane and −1.2% along its normal", "values": {"valence_offset_eV": 1.26, "conduction_offset_eV": -1.58, "work_of_separation_J_per_m2": 1.34, "shortest_distance_across_A": 1.61, "interface_dipole_eV": 1.21, "alignment": "straddling (type I), with the lower conduction edge in RuSi and the higher valence edge in RuSi"}, "standard_errors": {}, "definitions": {"valence_offset_eV": "The film's valence edge less the substrate's.", "conduction_offset_eV": "The film's conduction edge less the substrate's.", "work_of_separation_J_per_m2": "The energy to part the interface into two relaxed slabs, with the film still strained.", "shortest_distance_across_A": "The shortest distance between an atom of the substrate and one of the film.", "interface_dipole_eV": "How far joining raises the film's levels against the substrate's, from where a common vacuum level puts them."}, "search": ["the learned potential PET-MAD, with D3's dispersion, relaxed 32 placings of 2 pairs of endings, and has a work of separation of 1.47 J/m² for this one", "PbZrO₃ ends, before relaxing and in one cell of its face, in PbO₂, PbZr₂ at 0.4 Å, O₆ at 1.7 Å, O₂ at 1.9 Å (the cut goes through a plane of Pb₂Zr₄O₂, and leaves it partly filled, with PbZr₂O₂)", "RuSi ends, before relaxing and in one cell of its face, in Si, RuSi at 0.6 Å, Ru₂ at 1.4 Å, RuSi at 2.2 Å", "RuSi is chiral, and the search may have laid it in either hand"], "other_endings": ["in the same DFT with PbZrO₃ ending in O₂, Pb₂Zr₂ at 0.4 Å, O₆ at 1.7 Å, O₂ at 1.9 Å (the cut goes through a plane of Pb₃Zr₄O₃, and leaves it partly filled, with Pb₂Zr₂O), which ranks 0.20 J/m² behind: valence offset +1.58 eV, conduction offset −1.25 eV, dipole +1.40 eV and work of separation 1.15 J/m², with a bare ionisation energy of 5.63 eV for PbZrO₃ and Si–O nearest across (its joined cell's furthest atom, of Pb, moved 1.72 Å; less sure, for next to no gap in the joined cell, states deep in a bare slab's gap, a rearranged joined cell and the start of a reaction or of mixing)"], "bonding": "shortest distance across 1.61 Å (Si–O, the film's atom first); contacts within 1.17 times their covalent radii and 0.7 Å of both atoms' shortest: Si–O 2.1 per nm² at 1.61–1.70 Å, Ru–O 2.1 per nm² at 2.14–2.32 Å, Ru–Pb 6.2 per nm² at 2.81–3.17 Å, Ru–Zr 3.1 per nm² at 2.97–3.36 Å, Si–Zr 1.0 per nm² at 3.04 Å", "structure": {"cell_A": [[8.193, 0.0, 0.0], [0.0, 11.804, 0.0], [0.0, 0.0, 57.6]], "symbols": "O Pb O Zr Zr Pb O O O O O O O O O Pb Pb O Zr Zr Zr Zr O Pb Pb O O O O O O O O O O Pb Pb O Zr Zr Zr Zr O Pb Pb O O O O O O O O O O Pb Pb O Zr Zr Zr Zr O Pb Pb O O O O O O O O O O Pb Pb O Zr Zr Zr Zr O Pb Pb O O O O O O O O O O Pb Pb O Zr Zr Zr Zr O Pb Pb O O O O O O O O O O Pb Pb O Zr Zr Zr Zr O Pb Pb O O O O O O O O O Pb Zr Zr O Pb O Si Ru Si Ru Ru Ru Si Si Si Ru Si Ru Ru Ru Si Si Si Ru Si Ru Ru Ru Si Si Si Ru Si Ru Ru Ru Si Si Si Ru Si Ru Ru Ru Si Si Si Ru Si Ru Ru Ru Si Si Si Ru Si Ru Ru Ru Si Si Si Ru Si Ru Ru Ru Si Si Si Ru Si Ru Ru Ru Si Si Si Ru Si Ru Ru Ru Si Si Si Ru Si Ru Ru Ru Si Si Si Ru Si Ru Ru Ru Si Si Si Ru Si Ru Ru Ru Si Si Si Ru Si Ru Ru Ru Si Si Si Ru Si Ru Ru Ru Si Si Si Ru Si Ru Ru Ru Si Si Si Ru Si Ru Ru Ru Si Si Si Ru Si Ru Ru Ru Si Si Si Ru Si Ru Ru Ru Si Si Si Ru Si Ru Ru Ru Si Si Si Ru Si Ru Ru Ru Si Si", "substrate_atoms": 140, "positions_from_the_learned_potential_A": [[0.01, 1.38, 6.6], [8.18, 10.06, 7.28], [4.1, 1.5, 6.66], [2.04, 1.48, 7.2], [6.16, 1.47, 7.2], [4.09, 4.59, 7.47], [2.06, 3.02, 8.31], [6.14, 3.01, 8.32], [5.6, 5.87, 8.6], [2.59, 5.87, 8.6], [6.25, 11.74, 8.39], [1.96, 11.76, 8.41], [6.77, 8.96, 8.58], [1.41, 8.96, 8.58], [8.19, 4.58, 9.94], [4.1, 7.16, 9.75], [8.19, 7.52, 9.68], [4.1, 3.99, 9.95], [6.12, 10.35, 9.96], [2.07, 10.35, 9.96], [6.19, 4.46, 9.98], [2.0, 4.46, 9.98], [4.1, 9.98, 10.08], [8.19, 1.55, 10.23], [4.09, 1.71, 10.29], [0.0, 10.82, 10.37], [6.3, 2.72, 11.22], [1.9, 2.72, 11.21], [2.41, 11.7, 11.53], [5.79, 11.7, 11.53], [2.29, 5.88, 11.47], [5.9, 5.88, 11.47], [1.7, 8.87, 11.49], [6.49, 8.87, 11.48], [0.0, 1.11, 12.61], [4.1, 10.35, 12.62], [0.0, 10.28, 12.66], [4.1, 1.86, 12.75], [2.05, 7.37, 12.85], [6.14, 7.37, 12.85], [2.05, 1.47, 12.95], [6.14, 1.47, 12.95], [4.1, 7.76, 13.05], [0.0, 4.38, 13.14], [4.1, 4.45, 13.18], [0.0, 7.01, 13.19], [1.79, 3.09, 14.19], [6.41, 3.09, 14.19], [5.75, 5.9, 14.37], [2.44, 5.9, 14.37], [5.96, 0.0, 14.37], [2.23, 0.0, 14.37], [6.41, 8.72, 14.55], [1.79, 8.72, 14.55], [0.0, 4.79, 15.55], [4.1, 7.35, 15.56], [0.0, 7.42, 15.6], [4.1, 4.04, 15.69], [6.14, 10.34, 15.79], [2.05, 10.34, 15.79], [6.14, 4.43, 15.89], [2.05, 4.43, 15.89], [4.1, 9.95, 15.99], [0.0, 1.52, 16.08], [4.1, 1.45, 16.12], [0.0, 10.69, 16.13], [6.41, 2.82, 17.13], [1.79, 2.82, 17.13], [2.44, 0.0, 17.31], [5.75, 0.0, 17.31], [2.23, 5.9, 17.31], [5.96, 5.9, 17.31], [1.79, 8.99, 17.49], [6.41, 8.99, 17.49], [0.0, 1.11, 18.49], [4.1, 10.35, 18.5], [0.0, 10.28, 18.54], [4.1, 1.86, 18.63], [2.05, 7.37, 18.73], [6.14, 7.37, 18.73], [2.05, 1.47, 18.83], [6.14, 1.47, 18.83], [4.1, 7.76, 18.93], [0.0, 4.38, 19.02], [4.1, 4.45, 19.06], [0.0, 7.01, 19.07], [1.79, 3.09, 20.07], [6.41, 3.09, 20.07], [5.75, 5.9, 20.25], [2.44, 5.9, 20.25], [5.96, 0.0, 20.25], [2.23, 0.0, 20.25], [6.41, 8.72, 20.43], [1.79, 8.72, 20.43], [0.0, 4.79, 21.43], [4.1, 7.35, 21.44], [0.0, 7.42, 21.48], [4.1, 4.04, 21.57], [6.14, 10.34, 21.67], [2.05, 10.34, 21.67], [6.14, 4.43, 21.77], [2.05, 4.43, 21.77], [4.1, 9.95, 21.87], [0.04, 1.48, 22.0], [4.17, 1.42, 21.95], [8.19, 10.6, 22.0], [6.4, 2.73, 22.91], [1.64, 2.98, 23.18], [2.41, 0.18, 23.03], [5.72, 0.0, 23.17], [2.14, 5.99, 23.02], [5.99, 5.64, 23.48], [1.96, 9.1, 23.41], [6.26, 8.92, 23.31], [8.19, 1.04, 24.32], [4.16, 10.02, 24.29], [8.15, 9.99, 24.4], [4.1, 2.05, 24.57], [2.1, 7.31, 24.58], [6.19, 7.33, 24.74], [2.07, 1.44, 24.68], [6.2, 1.42, 24.66], [4.14, 7.59, 24.57], [0.31, 4.39, 24.83], [4.57, 4.2, 25.42], [0.01, 7.45, 24.53], [1.42, 2.79, 26.09], [6.51, 3.11, 25.8], [6.44, 6.45, 26.74], [2.07, 5.65, 25.83], [5.97, 0.15, 26.24], [2.23, 11.61, 25.91], [6.12, 9.05, 25.98], [2.03, 8.49, 26.37], [2.5, 6.2, 27.84], [5.91, 10.36, 27.36], [2.11, 10.22, 27.23], [4.0, 9.99, 27.87], [7.99, 2.2, 27.62], [8.15, 10.26, 27.62], [5.41, 4.29, 51.0], [3.55, 2.72, 50.47], [2.7, 5.02, 50.28], [0.88, 3.36, 49.74], [6.3, 2.47, 49.62], [4.76, 4.85, 48.82], [7.25, 4.81, 49.11], [2.75, 3.14, 48.28], [8.13, 2.25, 47.85], [6.2, 0.85, 47.26], [5.48, 3.14, 47.27], [6.21, 5.33, 46.45], [3.49, 4.34, 46.39], [7.54, 2.85, 45.63], [4.46, 6.8, 45.62], [5.39, 1.21, 45.04], [5.42, 4.16, 44.56], [3.48, 2.83, 43.97], [2.7, 5.11, 43.98], [3.47, 7.3, 43.19], [6.22, 2.36, 43.14], [4.81, 4.82, 42.35], [7.19, 4.84, 42.34], [2.66, 3.18, 41.76], [2.68, 6.12, 41.28], [6.21, 0.86, 40.69], [5.43, 3.14, 40.7], [6.2, 5.33, 39.91], [3.49, 4.33, 39.85], [7.54, 2.85, 39.07], [4.46, 6.8, 39.06], [5.39, 1.21, 38.47], [5.42, 4.16, 38.0], [3.48, 2.83, 37.41], [2.7, 5.11, 37.42], [3.47, 7.3, 36.62], [6.22, 2.36, 36.57], [4.81, 4.82, 35.78], [7.19, 4.84, 35.78], [2.66, 3.18, 35.19], [2.68, 6.12, 34.72], [6.21, 0.86, 34.12], [5.43, 3.14, 34.13], [6.21, 5.35, 33.3], [3.48, 4.35, 33.3], [7.53, 2.87, 32.54], [4.45, 6.82, 32.46], [5.44, 1.22, 31.93], [5.35, 4.21, 31.46], [3.52, 2.78, 30.94], [2.59, 5.07, 30.85], [3.52, 7.25, 30.21], [6.19, 2.48, 30.04], [4.58, 4.77, 29.25], [7.04, 4.71, 29.5], [2.81, 3.13, 28.73], [8.14, 8.22, 51.0], [6.28, 6.65, 50.47], [5.43, 8.95, 50.28], [3.61, 7.29, 49.74], [0.83, 6.41, 49.62], [7.49, 8.78, 48.82], [1.79, 8.75, 49.11], [5.48, 7.08, 48.28], [2.67, 6.18, 47.85], [0.73, 4.79, 47.26], [0.01, 7.07, 47.27], [0.75, 9.27, 46.45], [6.22, 8.28, 46.39], [2.08, 6.78, 45.63], [7.19, 10.74, 45.62], [8.12, 5.15, 45.04], [8.15, 8.09, 44.56], [6.21, 6.76, 43.97], [5.43, 9.04, 43.98], [6.2, 11.23, 43.19], [0.76, 6.3, 43.14], [7.54, 8.75, 42.35], [1.73, 8.77, 42.34], [5.39, 7.11, 41.76], [5.42, 10.06, 41.28], [0.75, 4.8, 40.69], [8.16, 7.07, 40.7], [0.74, 9.26, 39.91], [6.22, 8.26, 39.85], [2.08, 6.78, 39.07], [7.19, 10.74, 39.06], [8.12, 5.15, 38.47], [8.15, 8.09, 38.0], [6.21, 6.76, 37.41], [5.43, 9.04, 37.42], [6.2, 11.23, 36.62], [0.76, 6.3, 36.57], [7.54, 8.75, 35.78], [1.73, 8.77, 35.78], [5.39, 7.11, 35.19], [5.42, 10.06, 34.72], [0.75, 4.8, 34.12], [8.16, 7.07, 34.13], [0.74, 9.27, 33.37], [6.21, 8.27, 33.27], [2.02, 6.78, 32.5], [7.18, 10.73, 32.51], [0.0, 5.14, 31.88], [8.02, 8.06, 31.52], [6.18, 6.76, 30.69], [5.45, 9.09, 30.66], [6.33, 11.34, 30.19], [0.65, 6.38, 29.9], [7.54, 8.86, 29.32], [1.68, 8.63, 29.78], [6.89, 6.93, 28.21], [2.68, 0.35, 51.0], [0.82, 10.59, 50.47], [8.16, 1.08, 50.28], [6.34, 11.23, 49.74], [3.56, 10.34, 49.62], [2.03, 0.92, 48.82], [4.52, 0.88, 49.11], [0.02, 11.01, 48.28], [5.4, 10.11, 47.85], [3.46, 8.72, 47.26], [2.75, 11.01, 47.27], [3.48, 1.4, 46.45], [0.76, 0.41, 46.39], [4.81, 10.72, 45.63], [1.73, 2.87, 45.62], [2.66, 9.08, 45.04], [2.68, 0.22, 44.56], [0.75, 10.7, 43.97], [8.16, 1.17, 43.98], [0.74, 3.36, 43.19], [3.49, 10.23, 43.14], [2.08, 0.88, 42.35], [4.46, 0.9, 42.34], [8.12, 11.05, 41.76], [8.15, 2.19, 41.28], [3.48, 8.73, 40.69], [2.7, 11.01, 40.7], [3.47, 1.39, 39.91], [0.76, 0.39, 39.85], [4.81, 10.72, 39.07], [1.73, 2.87, 39.06], [2.66, 9.08, 38.47], [2.68, 0.22, 38.0], [0.75, 10.7, 37.41], [8.16, 1.17, 37.42], [0.74, 3.36, 36.62], [3.49, 10.23, 36.57], [2.08, 0.88, 35.78], [4.46, 0.9, 35.78], [8.12, 11.05, 35.19], [8.15, 2.19, 34.72], [3.48, 8.73, 34.12], [2.7, 11.01, 34.13], [3.48, 1.4, 33.38], [0.76, 0.41, 33.3], [4.78, 10.7, 32.5], [1.72, 2.87, 32.52], [2.78, 9.13, 31.94], [2.75, 0.22, 31.48], [0.87, 10.66, 30.95], [8.16, 1.24, 30.89], [0.81, 3.42, 30.12], [3.53, 10.29, 29.9], [2.03, 0.91, 29.34], [4.44, 0.91, 29.43], [0.05, 11.4, 28.89]], "relaxed_positions_A": [[0.01, 1.38, 6.6], [8.18, 10.06, 7.28], [4.1, 1.5, 6.66], [2.04, 1.48, 7.2], [6.16, 1.47, 7.2], [4.09, 4.59, 7.47], [2.06, 3.02, 8.31], [6.14, 3.01, 8.32], [5.6, 5.87, 8.6], [2.59, 5.87, 8.6], [6.25, 11.74, 8.39], [1.96, 11.76, 8.41], [6.77, 8.96, 8.58], [1.41, 8.96, 8.58], [8.19, 4.58, 9.94], [4.1, 7.16, 9.75], [8.19, 7.52, 9.68], [4.1, 3.99, 9.95], [6.12, 10.35, 9.96], [2.07, 10.35, 9.96], [6.19, 4.46, 9.98], [2.0, 4.46, 9.98], [4.1, 9.98, 10.08], [8.19, 1.55, 10.23], [4.09, 1.71, 10.29], [0.0, 10.82, 10.37], [6.3, 2.72, 11.22], [1.9, 2.72, 11.21], [2.41, 11.7, 11.53], [5.79, 11.7, 11.53], [2.29, 5.88, 11.47], [5.9, 5.88, 11.47], [1.7, 8.87, 11.49], [6.49, 8.87, 11.48], [0.0, 1.11, 12.61], [4.1, 10.35, 12.62], [0.0, 10.28, 12.66], [4.1, 1.86, 12.75], [2.05, 7.37, 12.85], [6.14, 7.37, 12.85], [2.05, 1.47, 12.95], [6.14, 1.47, 12.95], [4.1, 7.76, 13.05], [0.0, 4.38, 13.14], [4.1, 4.45, 13.18], [0.0, 7.01, 13.19], [1.79, 3.09, 14.19], [6.41, 3.09, 14.19], [5.75, 5.9, 14.37], [2.44, 5.9, 14.37], [5.96, 0.0, 14.37], [2.23, 0.0, 14.37], [6.41, 8.72, 14.55], [1.79, 8.72, 14.55], [0.0, 4.79, 15.55], [4.1, 7.35, 15.56], [0.0, 7.42, 15.6], [4.1, 4.04, 15.69], [6.14, 10.34, 15.79], [2.05, 10.34, 15.79], [6.14, 4.43, 15.89], [2.05, 4.43, 15.89], [4.1, 9.95, 15.99], [0.0, 1.52, 16.08], [4.1, 1.45, 16.12], [0.0, 10.69, 16.13], [6.41, 2.82, 17.13], [1.79, 2.82, 17.13], [2.44, 0.0, 17.31], [5.75, 0.0, 17.31], [2.23, 5.9, 17.31], [5.96, 5.9, 17.31], [1.79, 8.99, 17.49], [6.41, 8.99, 17.49], [0.0, 1.11, 18.49], [4.1, 10.35, 18.5], [0.0, 10.28, 18.54], [4.1, 1.86, 18.63], [2.05, 7.37, 18.73], [6.14, 7.37, 18.73], [2.05, 1.47, 18.83], [6.14, 1.47, 18.83], [4.1, 7.76, 18.93], [0.0, 4.38, 19.02], [4.1, 4.45, 19.06], [0.0, 7.01, 19.07], [1.79, 3.09, 20.07], [6.41, 3.09, 20.07], [5.75, 5.9, 20.25], [2.44, 5.9, 20.25], [5.96, 0.0, 20.25], [2.23, 0.0, 20.25], [6.41, 8.72, 20.43], [1.79, 8.72, 20.43], [0.0, 4.79, 21.43], [4.1, 7.35, 21.44], [0.0, 7.42, 21.48], [4.1, 4.04, 21.57], [6.14, 10.34, 21.67], [2.05, 10.34, 21.67], [6.14, 4.43, 21.77], [2.05, 4.43, 21.77], [4.1, 9.95, 21.87], [0.05, 1.49, 21.98], [4.15, 1.41, 21.92], [8.19, 10.6, 22.03], [6.41, 2.73, 22.92], [1.64, 2.99, 23.2], [2.42, 0.19, 23.04], [5.7, -0.01, 23.17], [2.15, 6.0, 23.03], [5.98, 5.6, 23.52], [1.97, 9.11, 23.44], [6.27, 8.92, 23.32], [8.18, 1.01, 24.3], [4.16, 10.02, 24.27], [8.15, 10.04, 24.39], [4.09, 2.07, 24.58], [2.1, 7.31, 24.56], [6.2, 7.33, 24.73], [2.06, 1.44, 24.68], [6.18, 1.42, 24.63], [4.14, 7.57, 24.57], [0.28, 4.39, 24.82], [4.62, 4.24, 25.36], [0.02, 7.42, 24.52], [1.31, 2.73, 26.12], [6.55, 3.09, 25.82], [6.49, 6.43, 26.76], [2.06, 5.63, 25.84], [6.0, 0.17, 26.24], [2.23, 11.58, 25.86], [6.12, 9.03, 26.0], [2.05, 8.43, 26.44], [2.55, 6.28, 27.8], [5.92, 10.36, 27.33], [2.14, 10.21, 27.2], [4.01, 10.02, 27.9], [7.91, 2.24, 27.61], [8.16, 10.27, 27.63], [5.39, 4.33, 51.03], [3.54, 2.76, 50.5], [2.68, 5.06, 50.32], [0.87, 3.4, 49.77], [6.28, 2.52, 49.66], [4.75, 4.9, 48.86], [7.24, 4.86, 49.15], [2.74, 3.19, 48.32], [8.12, 2.29, 47.89], [6.18, 0.9, 47.3], [5.46, 3.19, 47.3], [6.2, 5.38, 46.49], [3.47, 4.39, 46.43], [7.53, 2.89, 45.67], [4.45, 6.85, 45.66], [5.38, 1.26, 45.08], [5.4, 4.2, 44.6], [3.47, 2.87, 44.01], [2.69, 5.15, 44.02], [3.45, 7.34, 43.23], [6.21, 2.41, 43.17], [4.79, 4.86, 42.39], [7.18, 4.88, 42.38], [2.65, 3.22, 41.79], [2.67, 6.17, 41.32], [6.2, 0.91, 40.73], [5.42, 3.18, 40.74], [6.18, 5.37, 39.94], [3.47, 4.37, 39.89], [7.53, 2.89, 39.1], [4.45, 6.85, 39.09], [5.38, 1.26, 38.51], [5.4, 4.2, 38.03], [3.47, 2.87, 37.44], [2.69, 5.15, 37.45], [3.45, 7.34, 36.66], [6.21, 2.41, 36.61], [4.79, 4.86, 35.82], [7.18, 4.88, 35.81], [2.65, 3.22, 35.23], [2.67, 6.17, 34.75], [6.2, 0.91, 34.16], [5.42, 3.18, 34.17], [6.2, 5.4, 33.35], [3.47, 4.39, 33.35], [7.5, 2.91, 32.59], [4.43, 6.87, 32.48], [5.42, 1.25, 31.93], [5.4, 4.24, 31.48], [3.51, 2.86, 30.98], [2.56, 5.12, 30.87], [3.5, 7.31, 30.23], [6.19, 2.5, 30.04], [4.58, 4.89, 29.35], [7.06, 4.73, 29.45], [2.8, 3.2, 28.76], [8.13, 8.27, 51.03], [6.27, 6.7, 50.5], [5.42, 9.0, 50.32], [3.6, 7.34, 49.77], [0.82, 6.45, 49.66], [7.48, 8.83, 48.86], [1.78, 8.79, 49.15], [5.47, 7.12, 48.32], [2.65, 6.23, 47.89], [0.72, 4.83, 47.3], [0.0, 7.12, 47.3], [0.74, 9.31, 46.49], [6.2, 8.32, 46.43], [2.06, 6.83, 45.67], [7.18, 10.78, 45.66], [8.11, 5.19, 45.08], [8.13, 8.14, 44.6], [6.2, 6.81, 44.01], [5.42, 9.09, 44.02], [6.18, 11.28, 43.23], [0.74, 6.34, 43.17], [7.53, 8.8, 42.39], [1.71, 8.82, 42.38], [5.38, 7.16, 41.79], [5.4, 10.1, 41.32], [0.74, 4.84, 40.73], [8.15, 7.12, 40.74], [0.72, 9.31, 39.94], [6.21, 8.31, 39.89], [2.06, 6.83, 39.1], [7.18, 10.78, 39.09], [8.11, 5.19, 38.51], [8.13, 8.14, 38.03], [6.2, 6.81, 37.44], [5.42, 9.09, 37.45], [6.18, 11.28, 36.66], [0.74, 6.34, 36.61], [7.53, 8.8, 35.82], [1.71, 8.82, 35.81], [5.38, 7.16, 35.23], [5.4, 10.1, 34.75], [0.74, 4.84, 34.16], [8.15, 7.12, 34.17], [0.73, 9.3, 33.4], [6.2, 8.31, 33.31], [2.02, 6.82, 32.57], [7.18, 10.79, 32.52], [-0.02, 5.18, 31.9], [8.06, 8.08, 31.55], [6.18, 6.78, 30.77], [5.42, 9.11, 30.72], [6.29, 11.39, 30.19], [0.64, 6.41, 29.93], [7.51, 8.88, 29.36], [1.64, 8.69, 29.79], [6.9, 6.95, 28.23], [2.66, 0.4, 51.03], [0.81, 10.63, 50.5], [8.15, 1.13, 50.32], [6.33, 11.27, 49.77], [3.55, 10.39, 49.66], [2.02, 0.96, 48.86], [4.51, 0.92, 49.15], [0.0, 11.06, 48.32], [5.38, 10.16, 47.89], [3.45, 8.77, 47.3], [2.73, 11.05, 47.3], [3.47, 1.44, 46.49], [0.74, 0.45, 46.43], [4.79, 10.76, 45.67], [1.71, 2.91, 45.66], [2.65, 9.13, 45.08], [2.67, 0.27, 44.6], [0.74, 10.74, 44.01], [8.15, 1.22, 44.02], [0.72, 3.41, 43.23], [3.47, 10.28, 43.17], [2.06, 0.93, 42.39], [4.45, 0.95, 42.38], [8.11, 11.09, 41.79], [8.13, 2.23, 41.32], [3.47, 8.78, 40.73], [2.69, 11.05, 40.74], [3.45, 1.44, 39.94], [0.74, 0.44, 39.89], [4.79, 10.76, 39.1], [1.71, 2.91, 39.09], [2.65, 9.13, 38.51], [2.67, 0.27, 38.03], [0.74, 10.74, 37.44], [8.15, 1.22, 37.45], [0.72, 3.41, 36.66], [3.47, 10.28, 36.61], [2.06, 0.93, 35.82], [4.45, 0.95, 35.81], [8.11, 11.09, 35.23], [8.13, 2.23, 34.75], [3.47, 8.78, 34.16], [2.69, 11.05, 34.17], [3.47, 1.43, 33.4], [0.75, 0.45, 33.34], [4.79, 10.75, 32.54], [1.7, 2.91, 32.54], [2.75, 9.16, 31.96], [2.74, 0.26, 31.47], [0.83, 10.71, 30.98], [8.14, 1.28, 30.91], [0.82, 3.46, 30.17], [3.51, 10.31, 29.96], [2.05, 0.98, 29.36], [4.43, 0.95, 29.37], [0.05, 11.42, 28.88]], "largest_force_eV_per_A": 0.041}, "notes_on_the_results": {"warnings": ["PbZrO₃'s bare levels, and so the dipole, are those of its partly filled plane, and may be far from a real surface's. So may the line-up, where the crystals hardly bond.", "Alone, the slab of RuSi has states deep in its gap, as a face that isn't fully reconstructed does. Its bare levels, the dipole and the work may therefore be far from a real surface's, and so may the line-up where the crystals hardly bond.", "The joined cell has next to no gap in r²SCAN, so the offsets depend on how the states there are filled.", "The joined cell has rearranged, moving an atom of Pb in PbZrO₃ by 1.9 Å and an atom of Si in RuSi by 1.6 Å, and another search could end elsewhere.", "The crystals have begun to react or mix, and the values include that. These atoms have lost at least half of their shortest bonds to their own crystal, and are bonded to the other: 1 Pb of PbZrO₃ (from O to Ru)."]}, "run_times": ["structure search with the learned potential PET-MAD and D3 (308 atoms): 1,114 s on 16 vCPUs (AMD EPYC).", "r²SCAN+rVV10 potentials and edges of a bulk crystal in our DFT code, 2 runs (8 to 40 atoms): 6 to 16 s each on 16 vCPUs (AMD EPYC, Intel Xeon).", "HSE06 band edges of a bulk crystal in our DFT code (40 atoms): 50 s on 60 vCPUs (AMD EPYC).", "HSE06 band edges of a bulk crystal in our DFT code (8 atoms): 9 s on 16 vCPUs (AMD EPYC).", "r²SCAN+rVV10 relaxation of a slab in our DFT code, 6 runs (140 to 308 atoms): 109 to 3,762 s each on 16 vCPUs (AMD EPYC).", "r²SCAN+rVV10 single point of a slab in our DFT code, 2 runs (308 atoms): 352 to 559 s each on 60 vCPUs (Intel Xeon).", "r²SCAN+rVV10 single point of a slab in our DFT code, 3 runs (140 to 168 atoms): 116 to 228 s each on 16 vCPUs (AMD EPYC, Intel Xeon)."]}